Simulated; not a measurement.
{"subject": "A substitution in water: the Si–O bond of Si(OSiH₃)(OH)₂–OH, attacked in water by OH⁻, with 3 further water molecules", "context": "The cluster is a free molecule that stands for one site of SiO₂, with no lattice to hold it. The etchant is met in TMAH, KOH and ammonia baths. Clusters and etchants are crossed systematically, so this needn't be a workable etch, and one step's rate isn't a film's etch rate.", "cluster_smiles": "O[Si:1](O)(O[SiH3])[OH:2]", "etchant_smiles": "[OH-:3]", "numbered_atoms": "1 is the centre, 2 leaves it, and 3 or an atom like it attacks. Protons on N, O, S and halogens are free to move, so the names are of the starting forms.", "total_charge": -1, "method": {"search": "A learned potential (OrbMol-v2), with a correction for the solvent that we fitted to DFT, searched at random for the complexes, intermediates and saddles, with protons passing directly or by way of the other molecules. It kept only paths on which the named etchant breaks the named bond, though a water may bind the centre too, and which leave the cluster's other bonds whole. So an attack by another of the molecules, on another bond or on a capping group may be faster. Most of that search ran on a quicker network that we taught to copy the potential, which then refined the lowest. All structures are closed shells, so no path by way of radicals, or of the solid's own electrons and holes, was searched.", "structures_and_vibrations": "B3LYP-D4 in PySCF, in a C-PCM continuum of water with SMD's radii (but at least 2 Å for metals), then converged the lowest candidates, followed each saddle downhill to both its ends by relaxations in short steps, and gave the vibrations, by differences of its forces. Its basis is def2-SVP on H to F, and def2-TZVP on heavier atoms without the main groups' f functions, with diffuse functions on N, chalcogens and halogens. Every structure, vibration and energy here is from DFT or beyond. ", "energies": "Final energies are single points by PySCF, in the def2-TZVPD basis with density fitting, in SMD's continuum of water at 25 °C, with SMD18's radii for Br and I and at least 2 Å for each metal. Elements past Kr have def2's scalar-relativistic core potentials, and there is no other relativity, no spin–orbit coupling and no counterpoise correction. The second continuum is C-PCM, with 1.2 times the van der Waals radii (1.32 Å for H, and at least 2.4 Å for metals) and no surface tensions. The values in a vacuum are on the same structures. There most ions with two or more negative charges don't bind their last electrons, which only the basis holds in. CCSD(T) is a composite estimate of its basis limit in a vacuum, with ωB97M-V's solvation energy added: Hartree–Fock in quadruple zeta, MP2's correlation extrapolated from triple and quadruple zeta (both by PySCF), and Psi4's DLPNO-CCSD(T) less its local MP2 in triple zeta, with its normal cut-offs, but for a tight one on pairs and looser ones on triples. The bases are jun-cc-pV(n+d)Z for H, B to F and Al to Cl, cc-pwCVnZ for the d block, and aug-cc-pwCVnZ less its highest diffuse shell for the heavier p block, with core potentials from Cu on. The d block's outer cores and the heavier p block's d shells are correlated, and other cores are frozen. On 14 small reactions of ours, the local approximation was 0.014 eV (0.6% of their mean size) from canonical CCSD(T) on average, and at most 0.04 eV (3%), and bound every complex a little too weakly.", "charges_and_bond_orders": "Charges, Wiberg's bond orders (both in intrinsic atomic orbitals) and frontier levels are ωB97M-V's in SMD. Atoms are numbered by their lines in that point's own structure, and angles are in degrees.", "free_energies": "A free energy adds to each method's energy the zero-point and thermal terms of a rigid rotor and harmonic oscillator, with Grimme's free-rotor entropy for soft modes, at 1 mol/L. Each state is the lowest arrangement that was found for it, with no symmetry number or entropy of conformers, so values are for one bond. Changes of conformer and of hydrogen bonds, the moves of protons away from an intermediate's centre or within the reactants' and products' complexes, and a metal's uptake of water are all taken to be fast.", "barriers_and_rates": "The barrier is the largest rise in free energy along the path, from the separate reactants, their complex, or any intermediate that is reached before that rise's top. B3LYP-D4, with estimated thermal terms, judges which minima off the path are so reached. But where such a minimum seemed deep enough to raise the barrier, and its way in lay within about 30 kJ/mol of that top, ωB97M-V at 25 °C settles it for all methods. Every method's barrier is along the path that is lowest by ωB97M-V, which needn't be its own lowest. Rates are Eyring's, with no tunnelling or recrossing. The continuum is that of pure water at 25 °C at every temperature, which is a rough stand-in for a hot or concentrated bath, and its own entropy is counted in the energy. Bringing molecules together costs a gas's entropy here, so a barrier from the separate reactants probably grows too fast with temperature, by roughly 15 kJ/mol in 100 K, and these rates give no reliable activation energy."}, "known_errors": "These calculations missed their check against measurements, in every method. On 31 measured rates of molecules in water, ωB97M-V's barriers are 13 kJ/mol (17%) off on average, which is over a hundredfold in rate. It orders 49 of 53 clearly different pairs of molecules' rates rightly, but its differences are about as far off as the measured ones are large. Against 19 etch rates of Si, Ge and their compounds, each taken as one site's barrier, it's 27 kJ/mol (30%) off, and orders only 16 of 21 clear pairs rightly, so it doesn't predict selectivities. Its 22 activation energies are 30 kJ/mol (51%) too low on average. No molecule tested an oxidation, fluoride's attack on Si, or any bond of Si or Ge but Si–O, and nothing tested HfO₂, ZrO₂, a low-k film or any III–V compound but AlN. For Si–O bonds, ωB97M-V's barriers are 13 kJ/mol (19%) too high on average for four methylsiloxanes with H₃O⁺ and OH⁻, but 30 (30%) too low against six etch rates of silica. Water's own path also runs in such a bath, so a barrier above water's doesn't mean that this etchant slows the step. In our own tests, three new searches in place of the one, with an earlier and less thorough way of following them up, moved 102 barriers by 4 kJ/mol (6%) on average, 13 of them by over 10, and by at most 26. Converging and vibrating the structures again in a triple-zeta basis on every atom moved 21 smaller cases' barriers by 1.2 kJ/mol (1.4%) on average, and by at most 4. The forces leave out the grid's response. Adding it, on a finer grid, moved 34 structures' free energies by 0.3 kJ/mol on average (0.4% of a typical barrier), and by at most 3.", "separate_reactants": {"about": "The zero of every level is the cluster alone at 1 mol/L, and the etchant together with its waters at 1 mol/L, each in the continuum.", "cluster": {"centre": "Si2", "centre's_charge": 1.97, "centre's_neighbours": [{"atoms": "Si2–O4", "group": "OH, which leaves", "length_ang": 1.633, "bond_order": 0.75, "charge": -0.91, "hydrogen_bonds_accepted": 0}, {"atoms": "Si2–O1", "group": "OH", "length_ang": 1.633, "bond_order": 0.75, "charge": -0.91, "hydrogen_bonds_accepted": 0, "angle_from_the_leaving_atom": 102}, {"atoms": "Si2–O3", "group": "OH", "length_ang": 1.638, "bond_order": 0.75, "charge": -0.92, "hydrogen_bonds_accepted": 0, "angle_from_the_leaving_atom": 113}, {"atoms": "Si2–O5", "group": "O(Si)", "length_ang": 1.618, "bond_order": 0.72, "charge": -1.03, "hydrogen_bonds_accepted": 0, "angle_from_the_leaving_atom": 112}], "highest_filled_eV": -11.136, "lowest_empty_eV": 0.59}, "etchant_with_its_waters": {"molecules": "OH⁻ + 3 H₂O", "highest_filled_eV": -9.85}}, "mechanism": "associative: the centre takes a new group, and the bond breaks afterwards", "lowest_path_found": [{"point": "the reactants' complex", "molecules": "Si₂H₅O₄⁻ + 4 H₂O", "free_energy_at_25_C_kJ_per_mol": {"ωB97M-V": -16.1, "PBE0-D3(BJ)": -19.3, "r²SCAN-D4": -21.9, "LC-ωPBE-D3(BJ)": -11.8, "CCSD(T)": -14.4, "ωB97M-V in C-PCM": -18.6}, "energy_without_thermal_terms_by_ωB97M-V_kJ_per_mol": -92.6, "centre": "Si2", "centre's_charge": 1.87, "centre's_neighbours": [{"atoms": "Si2–O6", "group": "OH, which leaves", "length_ang": 1.649, "bond_order": 0.73, "charge": -0.95, "hydrogen_bonds_accepted": 0}, {"atoms": "Si2–O1", "group": "OH", "length_ang": 1.649, "bond_order": 0.73, "charge": -0.95, "hydrogen_bonds_accepted": 0, "angle_from_the_leaving_atom": 103}, {"atoms": "Si2–O3", "group": "O", "length_ang": 1.592, "bond_order": 0.93, "charge": -1.09, "hydrogen_bonds_accepted": 2, "angle_from_the_leaving_atom": 115}, {"atoms": "Si2–O4", "group": "O(Si)", "length_ang": 1.671, "bond_order": 0.64, "charge": -1.03, "hydrogen_bonds_accepted": 0, "angle_from_the_leaving_atom": 107}]}, {"point": "saddle 1", "what": "Between the two ends of its descents, Si2–O10 forms.", "unstable_mode_per_cm": "178i", "that_mode_mostly_changes": ["Si2–O10"], "free_energy_at_25_C_kJ_per_mol": {"ωB97M-V": 34.5, "PBE0-D3(BJ)": 39.4, "r²SCAN-D4": 29.1, "LC-ωPBE-D3(BJ)": 44.2, "CCSD(T)": 39.3, "ωB97M-V in C-PCM": 28.9}, "energy_without_thermal_terms_by_ωB97M-V_kJ_per_mol": -44.4, "centre": "Si2", "centre's_charge": 1.89, "centre's_neighbours": [{"atoms": "Si2–O6", "group": "OH, which leaves", "length_ang": 1.657, "bond_order": 0.72, "charge": -0.92, "hydrogen_bonds_accepted": 0}, {"atoms": "Si2–O1", "group": "OH", "length_ang": 1.658, "bond_order": 0.72, "charge": -0.92, "hydrogen_bonds_accepted": 0, "angle_from_the_leaving_atom": 118}, {"atoms": "Si2–O3", "group": "OH", "length_ang": 1.639, "bond_order": 0.75, "charge": -0.93, "hydrogen_bonds_accepted": 0, "angle_from_the_leaving_atom": 118}, {"atoms": "Si2–O4", "group": "O(Si)", "length_ang": 1.669, "bond_order": 0.64, "charge": -1.04, "hydrogen_bonds_accepted": 0, "angle_from_the_leaving_atom": 98}, {"atoms": "Si2–O10", "group": "OH", "length_ang": 2.398, "bond_order": 0.21, "charge": -0.9, "hydrogen_bonds_accepted": 2, "angle_from_the_leaving_atom": 80}]}, {"point": "intermediate 1", "what": "an adduct", "molecules": "Si₂H₇O₅⁻ + 3 H₂O", "free_energy_at_25_C_kJ_per_mol": {"ωB97M-V": 4.5, "PBE0-D3(BJ)": 11.6, "r²SCAN-D4": 5.8, "LC-ωPBE-D3(BJ)": 12.2, "CCSD(T)": 6.2, "ωB97M-V in C-PCM": 3.0}, "energy_without_thermal_terms_by_ωB97M-V_kJ_per_mol": -85.3, "centre": "Si2", "centre's_charge": 1.86, "centre's_neighbours": [{"atoms": "Si2–O6", "group": "OH, which leaves", "length_ang": 1.691, "bond_order": 0.69, "charge": -0.93, "hydrogen_bonds_accepted": 0}, {"atoms": "Si2–O1", "group": "OH", "length_ang": 1.764, "bond_order": 0.56, "charge": -0.92, "hydrogen_bonds_accepted": 1, "angle_from_the_leaving_atom": 90}, {"atoms": "Si2–O3", "group": "OH", "length_ang": 1.703, "bond_order": 0.65, "charge": -0.9, "hydrogen_bonds_accepted": 1, "angle_from_the_leaving_atom": 118}, {"atoms": "Si2–O4", "group": "O(Si)", "length_ang": 1.772, "bond_order": 0.54, "charge": -1.04, "hydrogen_bonds_accepted": 0, "angle_from_the_leaving_atom": 91}, {"atoms": "Si2–O7", "group": "OH", "length_ang": 1.704, "bond_order": 0.64, "charge": -0.88, "hydrogen_bonds_accepted": 1, "angle_from_the_leaving_atom": 122}]}, {"point": "saddle 2", "what": "Between the two ends of its descents, Si2–O6 breaks and H12 moves from O3 to O6.", "unstable_mode_per_cm": "197i", "that_mode_mostly_changes": ["Si2–O6"], "free_energy_at_25_C_kJ_per_mol": {"ωB97M-V": 37.9, "PBE0-D3(BJ)": 43.0, "r²SCAN-D4": 34.5, "LC-ωPBE-D3(BJ)": 46.5, "CCSD(T)": 42.3, "ωB97M-V in C-PCM": 32.2}, "energy_without_thermal_terms_by_ωB97M-V_kJ_per_mol": -41.5, "centre": "Si2", "centre's_charge": 1.88, "centre's_neighbours": [{"atoms": "Si2–O6", "group": "OH, which leaves", "length_ang": 2.357, "bond_order": 0.22, "charge": -0.91, "hydrogen_bonds_accepted": 2}, {"atoms": "Si2–O1", "group": "OH", "length_ang": 1.654, "bond_order": 0.71, "charge": -0.91, "hydrogen_bonds_accepted": 1, "angle_from_the_leaving_atom": 82}, {"atoms": "Si2–O3", "group": "OH", "length_ang": 1.655, "bond_order": 0.73, "charge": -0.92, "hydrogen_bonds_accepted": 0, "angle_from_the_leaving_atom": 80}, {"atoms": "Si2–O4", "group": "O(Si)", "length_ang": 1.671, "bond_order": 0.64, "charge": -1.03, "hydrogen_bonds_accepted": 0, "angle_from_the_leaving_atom": 177}, {"atoms": "Si2–O7", "group": "OH", "length_ang": 1.655, "bond_order": 0.73, "charge": -0.92, "hydrogen_bonds_accepted": 0, "angle_from_the_leaving_atom": 83}]}, {"point": "the products' complex", "molecules": "Si₂H₅O₄⁻ + 4 H₂O", "free_energy_at_25_C_kJ_per_mol": {"ωB97M-V": -16.4, "PBE0-D3(BJ)": -19.2, "r²SCAN-D4": -22.0, "LC-ωPBE-D3(BJ)": -11.8, "CCSD(T)": -14.9, "ωB97M-V in C-PCM": -19.4}, "energy_without_thermal_terms_by_ωB97M-V_kJ_per_mol": -91.8, "centre": "Si2", "centre's_charge": 1.87, "centre's_neighbours": [{"atoms": "Si2–O6", "group": "OH₂, which leaves", "length_ang": 3.618, "bond_order": 0, "charge": -0.82, "hydrogen_bonds_accepted": 1}, {"atoms": "Si2–O1", "group": "OH", "length_ang": 1.649, "bond_order": 0.73, "charge": -0.95, "hydrogen_bonds_accepted": 0}, {"atoms": "Si2–O3", "group": "OH", "length_ang": 1.65, "bond_order": 0.73, "charge": -0.95, "hydrogen_bonds_accepted": 0}, {"atoms": "Si2–O4", "group": "O(Si)", "length_ang": 1.67, "bond_order": 0.64, "charge": -1.04, "hydrogen_bonds_accepted": 0}, {"atoms": "Si2–O7", "group": "O", "length_ang": 1.592, "bond_order": 0.94, "charge": -1.09, "hydrogen_bonds_accepted": 2}]}], "barrier": {"at_25_C_kJ_per_mol": {"ωB97M-V": 53.9, "PBE0-D3(BJ)": 62.3, "r²SCAN-D4": 56.4, "LC-ωPBE-D3(BJ)": 58.3, "CCSD(T)": 56.7, "ωB97M-V in C-PCM": 50.7}, "range_over_the_methods_kJ_per_mol": 11.6, "that_range_as_percent_of_ωB97M-V's_barrier": 22, "by_ωB97M-V_it_runs": "from the reactants' complex to saddle 2", "its_parts_by_ωB97M-V_kJ_per_mol": {"energy_in_a_vacuum": 29.0, "the_continuum": 22.1, "zero_point_energy": -1.5, "thermal_enthalpy": -2.7, "minus_T_times_entropy": 7.0}, "the_same_rise_by_the_structures'_B3LYP-D4_kJ_per_mol": 69.2}, "rates": [{"celsius": 25, "barrier_by_ωB97M-V_kJ_per_mol": 53.9, "log10_of_the_rate_per_second_with_1_mol_per_L_of_etchant": {"ωB97M-V": 3.3, "PBE0-D3(BJ)": 1.9, "r²SCAN-D4": 2.9, "LC-ωPBE-D3(BJ)": 2.6, "CCSD(T)": 2.9, "ωB97M-V in C-PCM": 3.9}, "log10_of_the_dilute_rate_constant_from_the_separate_reactants_by_ωB97M-V_L_per_mol_s": 6.2}, {"celsius": 80, "barrier_by_ωB97M-V_kJ_per_mol": 55.0, "log10_of_the_rate_per_second_with_1_mol_per_L_of_etchant": {"ωB97M-V": 4.7, "PBE0-D3(BJ)": 3.5, "r²SCAN-D4": 4.4, "LC-ωPBE-D3(BJ)": 4.1, "CCSD(T)": 4.3, "ωB97M-V in C-PCM": 5.2}}], "starts_in_the_search": 9219, "series": ["Si–OH, with OH or OSiH₃ on the centre, in which what changes is the number of OSiH₃ groups on the centre", "Si(OSiH₃)(OH)₂–OH with each etchant"], "structures_ang": {"the separate cluster": ["O -1.291 1.929 0.038", "Si -0.788 0.436 0.470", "O 0.247 0.451 1.739", "O -2.203 -0.311 0.795", "O 0.019 -0.307 -0.720", "Si 1.414 -0.958 -1.309", "H -0.630 2.605 -0.171", "H -0.037 0.858 2.571", "H -2.192 -1.245 1.052", "H 2.207 0.100 -1.977", "H 2.203 -1.549 -0.201", "H 1.050 -2.008 -2.287"], "the reactants' complex": ["O 1.937 0.107 1.786", "Si 0.549 -0.413 1.065", "O -0.545 0.716 0.811", "O 0.983 -1.100 -0.395", "Si 0.548 -0.927 -1.969", "O 0.069 -1.644 2.051", "O 2.845 2.381 0.529", "O 0.318 2.872 -0.374", "O -2.911 -0.154 0.135", "O -2.365 -2.606 1.193", "H 2.341 0.910 1.375", "H -1.997 0.221 0.363", "H -0.881 -1.277 -2.171", "H 1.387 -1.843 -2.778", "H 0.764 0.467 -2.436", "H -0.788 -2.065 1.796", "H 3.417 2.158 -0.221", "H 0.248 2.714 -1.328", "H -0.059 2.035 0.059", "H 1.974 2.633 0.122", "H -2.943 -0.173 -0.833", "H -2.648 -1.766 0.743", "H -2.245 -3.247 0.477"], "saddle 1": ["O 0.118 -1.943 -1.205", "Si -0.850 -0.900 -0.354", "O -0.629 0.706 -0.596", "O -2.259 -1.127 -1.220", "Si -3.272 -0.291 -2.191", "O -1.410 -1.384 1.129", "O 3.038 0.351 -0.492", "O 0.989 1.097 2.743", "O 1.366 2.421 0.314", "O 1.169 -0.743 0.930", "H 1.022 -1.940 -0.851", "H 0.125 1.215 -0.221", "H -3.927 0.825 -1.460", "H -2.559 0.274 -3.366", "H -4.322 -1.222 -2.673", "H -0.713 -1.311 1.800", "H 3.878 0.271 -0.018", "H 0.064 1.140 3.025", "H 1.034 0.319 2.083", "H 2.097 1.846 -0.010", "H 1.258 2.143 1.253", "H 2.354 -0.149 0.079", "H 1.429 -1.599 1.300"], "intermediate 1": ["O -1.466 1.740 0.495", "Si -1.212 0.126 -0.172", "O -1.016 -0.514 1.394", "O -0.893 -1.475 -0.861", "Si -0.104 -2.047 -2.160", "O -2.766 0.150 -0.842", "O 0.139 0.732 -1.015", "O 1.499 0.157 2.460", "O 0.608 2.819 1.924", "O 2.628 -0.004 -0.100", "H -2.273 1.813 1.022", "H -0.906 -1.475 1.360", "H 1.377 -2.002 -2.002", "H -0.444 -1.310 -3.410", "H -0.485 -3.471 -2.360", "H -2.974 -0.677 -1.299", "H 0.226 1.694 -0.934", "H 0.588 -0.093 2.185", "H 2.018 0.041 1.632", "H 1.045 1.989 2.210", "H -0.166 2.482 1.404", "H 1.748 0.216 -0.493", "H 2.830 -0.891 -0.435"], "saddle 2": ["O 0.343 0.916 0.215", "Si 0.901 -0.587 0.622", "O -0.210 -1.744 1.030", "O 1.450 -0.264 2.166", "Si 1.592 1.026 3.160", "O 0.063 -1.129 -1.514", "O 2.335 -1.057 -0.056", "O 0.288 1.200 -2.544", "O -2.549 -0.957 -1.536", "O -2.515 1.045 0.407", "H 0.287 1.140 -0.744", "H -0.655 -2.072 0.232", "H 2.210 0.562 4.427", "H 2.457 2.079 2.567", "H 0.267 1.624 3.466", "H 0.397 -1.942 -1.921", "H 2.251 -1.279 -0.995", "H -0.586 1.467 -2.868", "H 0.199 0.212 -2.314", "H -1.539 -1.054 -1.580", "H -2.815 -0.651 -2.415", "H -1.542 1.107 0.487", "H -2.629 0.357 -0.290"], "the products' complex": ["O 1.371 0.666 2.144", "Si 0.203 -0.036 1.216", "O -0.658 -0.912 2.317", "O -0.792 1.194 0.680", "Si -1.500 1.626 -0.737", "O -0.937 -2.481 -1.196", "O 0.741 -0.867 -0.031", "O 3.151 1.992 0.510", "O -2.559 -2.403 0.994", "O 2.354 0.453 -1.600", "H 2.042 1.182 1.635", "H -1.385 -1.456 1.927", "H -2.279 2.865 -0.499", "H -0.484 1.888 -1.787", "H -2.417 0.563 -1.220", "H -0.500 -3.340 -1.290", "H -0.246 -1.871 -0.770", "H 2.877 2.910 0.364", "H 2.910 1.515 -0.327", "H -3.339 -1.873 0.770", "H -2.052 -2.489 0.145", "H 1.795 0.953 -2.213", "H 1.705 -0.081 -1.031"]}, "run_times": ["search by a learned potential (OrbMol-v2) plus a model of solvation, 3 runs (11 to 23 atoms): 74 to 1,248 s each on 16 vCPUs (AMD EPYC).", "convergence of saddles, with the descents to their ends, by B3LYP-D4 in C-PCM water, in PySCF, 2 runs (23 atoms): 584 to 624 s each on 8 vCPUs (AMD EPYC).", "relaxation of the lowest candidates by B3LYP-D4 in C-PCM water, in PySCF, 3 runs (23 atoms): 292 to 455 s each on 8 vCPUs (AMD EPYC, Intel Xeon).", "vibrations by B3LYP-D4 in C-PCM water, in PySCF, 5 runs (23 atoms): 451 to 589 s each on 16 vCPUs (AMD EPYC, Intel Xeon).", "relaxation of the lowest candidates by B3LYP-D4 in C-PCM water, in PySCF, 3 runs (3 to 12 atoms): 17 to 195 s each on 4 vCPUs (AMD EPYC).", "vibrations by B3LYP-D4 in C-PCM water, in PySCF, 3 runs (3 to 12 atoms): 7 to 177 s each on 4 vCPUs (AMD EPYC).", "search by a learned potential (OrbMol-v2) plus a model of solvation (3 atoms): 10 s on 4 vCPUs (AMD EPYC).", "def2-TZVPD single points in PySCF, in four functionals in SMD water, and in ωB97M-V also in C-PCM and a vacuum, 8 runs (3 to 23 atoms): 18 to 690 s each on 4 vCPUs (AMD EPYC)."]}